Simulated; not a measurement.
{"property": "segregation of a dopant, solute or vacancy to a planar fault", "host": "W", "host_structure": "bcc", "fault": "coherent twin boundary on (1 1 2)", "guest": "Fe on a site of W", "series": ["Guests on sites of W at the coherent twin boundary on (1 1 2) in bcc W"], "definition": "A segregation energy is that of the cell with the guest at a site, less that with it at the reference, 9.1 Å from the fault's middle. A negative one means that the fault binds the guest. The crystal is mirrored across the boundary.", "method": "r²SCAN, with plane waves and PAW, in a fixed periodic cell of 168 sites, in which the faults lie 18 Å apart and the guest 9.0 Å from its images. The learned potential PET-MAD, which knows no charge, relaxed 15 starts, with the guest or its neighbours pushed off each site. r²SCAN relaxed every atom, from each ideal site, keeping each start's symmetry, with each grain's centre held sideways, and also the joint centre of the two twin planes. The plane waves faded out smoothly about a cutoff of 510 eV, with Gaussian smearing of 0.2 eV, and energies are taken to zero width. It was relaxed on 4×4×1 k-points, and its energy is on 7×7×2. The DFT code's search for lower electronic states ran on each final structure, on the coarser mesh, and included magnetic ones. PBEsol and RPBE repeated the main sites as single points on r²SCAN's structures, at 390 and 390 eV. The structures were scaled by 0.995 for PBEsol and 1.009 for RPBE, which brings the pure host to that functional's own volume. There is no spin–orbit coupling, and no vibration or temperature. Neighbours are listed out to 3.35 Å, or to 1.22 times the nearest one's distance if that is more.", "known_errors": "These segregation energies haven't been checked against measurements. Wider or longer cells, or denser k-meshes, moved the energies of ten substitutional solutes in nonmagnetic elemental metals by 0.005 eV (5%) on average, and at most by 0.02. Larger cells weren't tried in compounds. A search with three times the starts and no symmetry changed one of 13 cases drawn at random, none of them an interstitial, by over 0.01 eV. That was Ni in TiN, by 0.06, which can leave its site in several directions. A metal's expansion is an estimate, corrected by the finer mesh's stress and a guessed stiffness, and can differ by 0.05 Å from its relaxed structure's.", "segregation_energy_on_the_site_nearest_the_fault's_middle_eV": {"r2SCAN": 0.096, "PBEsol": 0.045, "RPBE": 0.079}, "agreement": "The methods agree on the sign. They span 0.051, or 70% of their mean size.", "lowest_site_near_the_fault": {"height_ang": -1.37, "segregation_energy_eV": {"r2SCAN": -0.304, "PBEsol": -0.339, "RPBE": -0.309}}, "sites": [{"height_ang": 0.0, "segregation_energy_eV": {"r2SCAN": 0.096, "PBEsol": 0.045, "RPBE": 0.079}, "r2SCAN": {"without_the_guest": {"neighbours_ang": "2 W at 2.744, 6 W at 2.787, 4 W at 3.190, 2 W at 3.215", "bader_charge_e": 0.02}, "neighbours_ang": "1 W at 2.723, 1 W at 2.732, 2 W at 2.763, 4 W at 2.772, 4 W at 3.161, 2 W at 3.203", "move_off_the_site_ang": 0.01, "bader_charge_e": 0.12, "moment_muB": 2.79, "segregation_on_the_coarser_mesh_eV": 0.085}}, {"height_ang": -1.37, "segregation_energy_eV": {"r2SCAN": -0.304, "PBEsol": -0.339, "RPBE": -0.309}, "r2SCAN": {"without_the_guest": {"neighbours_ang": "1 W at 2.721, 2 W at 2.729, 3 W at 2.743, 2 W at 2.788, 1 W at 3.154, 2 W at 3.161, 2 W at 3.190", "bader_charge_e": -0.02}, "neighbours_ang": "2 W at 2.683, 2 W at 2.698, 1 W at 2.714, 1 W at 2.731, 2 W at 2.783, 1 W at 3.100, 2 W at 3.122, 2 W at 3.191", "move_off_the_site_ang": 0.03, "bader_charge_e": 0.03, "moment_muB": 2.58, "segregation_on_the_coarser_mesh_eV": -0.315}}, {"height_ang": -2.63, "segregation_energy_eV": {"r2SCAN": 0.002}, "r2SCAN": {"without_the_guest": {"neighbours_ang": "2 W at 2.729, 3 W at 2.743, 2 W at 2.752, 1 W at 2.785, 4 W at 3.163, 1 W at 3.172, 1 W at 3.215", "bader_charge_e": 0.0}, "neighbours_ang": "3 W at 2.715, 1 W at 2.728, 3 W at 2.737, 1 W at 2.769, 2 W at 3.135, 3 W at 3.141, 1 W at 3.211", "move_off_the_site_ang": 0.01, "bader_charge_e": 0.1, "moment_muB": 2.65, "segregation_on_the_coarser_mesh_eV": -0.013}}, {"height_ang": -7.81, "segregation_energy_eV": {"r2SCAN": 0.006}, "r2SCAN": {"without_the_guest": {"neighbours_ang": "7 W at 2.745, 1 W at 2.749, 6 W at 3.170", "bader_charge_e": 0.0}, "neighbours_ang": "8 W at 2.734, 2 W at 3.141, 4 W at 3.147", "move_off_the_site_ang": 0.0, "bader_charge_e": 0.12, "moment_muB": 2.74, "segregation_on_the_coarser_mesh_eV": 0.007}}, {"height_ang": -9.11, "role": "the reference", "stands_at_eV": 0.0, "r2SCAN": {"without_the_guest": {"neighbours_ang": "8 W at 2.745, 6 W at 3.169", "bader_charge_e": 0.0}, "neighbours_ang": "8 W at 2.734, 2 W at 3.141, 4 W at 3.147", "move_off_the_site_ang": 0.0, "bader_charge_e": 0.12, "moment_muB": 2.75}}], "relaxation_volume_at_the_reference_from_the_cell's_pressure_r2SCAN_ang3": -3.0, "clean_fault_r2SCAN": {"energy_mJ_per_m2": 827, "expansion_along_the_normal_ang": 0.09, "volume_for_each_site_ang3": 16.0}, "perfect_crystal_r2SCAN": {"space_group": "Im-3m (229)", "unstrained_cell_to_which_the_indices_refer": {"a_ang": 3.169, "b_ang": 3.169, "c_ang": 3.169, "alpha": 90.0, "beta": 90.0, "gamma": 90.0}, "bulk_modulus_at_fixed_shape_and_sites_GPa": 319}, "structures_r2SCAN": {"about": "The atoms are those nearest the guest, in Å from it, with z along the fault's normal.", "cell_ang": [[0.0, -8.963, 0.0], [8.233, 4.482, 0.0], [0.0, 0.0, 36.425]], "at_a_height_of_0.0_ang": ["Fe 0.000 0.000 0.000", "W 2.723 0.000 0.000", "W -2.732 0.000 0.000", "W -0.883 0.000 -2.618", "W -0.883 0.000 2.618", "W 0.944 -2.227 -1.355", "W 0.944 -2.227 1.355", "W 0.944 2.227 -1.355", "W 0.944 2.227 1.355", "W -1.787 2.229 -1.354", "W -1.787 2.229 1.354", "W -1.787 -2.229 -1.354", "W -1.787 -2.229 1.354", "W 1.842 0.000 -2.621", "W 1.842 0.000 2.621", "W 0.011 4.482 0.000", "W -3.634 0.000 -2.627", "W -3.634 0.000 2.627", "W 0.034 -2.240 -3.928", "W 0.034 -2.240 3.928", "W 0.034 2.240 -3.928", "W 0.034 2.240 3.928", "W 3.688 -2.240 -1.368", "W 3.688 -2.240 1.368", "W 3.688 2.240 -1.368", "W 3.688 2.240 1.368"], "at_the_reference": ["Fe 0.000 0.000 0.000", "W -0.914 0.000 -2.575", "W 0.914 0.000 2.575", "W 2.734 0.000 0.000", "W -2.734 0.000 0.000", "W -0.911 2.235 1.286", "W 0.911 2.235 -1.286", "W -0.911 -2.235 1.286", "W 0.911 -2.235 -1.286", "W -1.812 0.000 2.565", "W 1.812 0.000 -2.565", "W -1.818 2.225 -1.282", "W 1.818 2.225 1.282", "W -1.818 -2.225 -1.282", "W 1.818 -2.225 1.282", "W 0.007 2.239 3.876", "W -0.007 2.239 -3.876", "W -3.654 -2.239 1.291", "W 3.654 2.239 -1.291", "W 0.007 -2.239 3.876", "W -0.007 -2.239 -3.876", "W -3.654 2.239 1.291", "W 3.654 -2.239 -1.291", "W 3.662 0.000 2.581", "W -3.662 0.000 -2.581", "W 0.000 -4.482 0.000"]}, "run_times": ["r²SCAN relaxation of the perfect crystal, in the DFT code (1 atoms): 11 s on 8 vCPUs (AMD EPYC).", "a search of a boundary's structures on the learned potential PET-MAD (28 atoms): 39 s on 16 vCPUs (Intel Xeon).", "r²SCAN relaxation of a fault, with single points of it and of the perfect crystal, in the DFT code (28 atoms): 978 s on 16 vCPUs (AMD EPYC).", "a search of a guest's sites and forms on the learned potential PET-MAD (168 atoms): 44 s on 16 vCPUs (Intel Xeon).", "r²SCAN runs of the wide cell without a guest, in the DFT code, 2 runs (168 atoms): 114 to 742 s each on 16 vCPUs (AMD EPYC).", "r²SCAN relaxation and single point of a guest at one site, in the DFT code (168 atoms): 2,102 s on 32 vCPUs (AMD EPYC).", "r²SCAN relaxation and single point of a guest at one site, in the DFT code, 4 runs (168 atoms): 101 to 116 s each on one H100.", "PBEsol search for the perfect crystal's volume, in the DFT code (1 atoms): 5 s on 8 vCPUs (AMD EPYC).", "PBEsol single points on r²SCAN's structures, in the DFT code (168 atoms): 3,184 s on 16 vCPUs (Intel Xeon).", "PBEsol single points on r²SCAN's structures, in the DFT code, 2 runs (168 atoms): 44 to 49 s each on one H100.", "RPBE search for the perfect crystal's volume, in the DFT code (1 atoms): 5 s on 8 vCPUs (AMD EPYC).", "RPBE single points on r²SCAN's structures, in the DFT code, 3 runs (168 atoms): 45 to 49 s each on one H100."]}